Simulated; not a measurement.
{"film": "amorphous InGaZnO₄ (cooled at 270 K/ps)", "defect": "an added N₂ molecule", "series": "N₂ molecules in amorphous InGaZnO₄ (cooled at 270 K/ps), from site to site", "method": "Plane-wave PAW DFT in our DFT code, at the one k-point (¼, ¼, ¼) and at the film's own fixed lattice. r²SCAN found the structures, with the middle of a smooth cutoff at 330 eV in the searches and then at 540 eV. HSE06, DD-PBE0 and HISS are single points at those structures, at 510 eV. DD-PBE0 has 1/ε∞ = 0.279 of exact exchange, by the film's calculated ε∞, and HISS is a double range-separated hybrid. An even number of electrons was relaxed without spin, and then tested for a lower magnetic state in r²SCAN, but not in the hybrids. \"HSE06, relaxed\" is no single point, but has each structure converged again in HSE06. At each charge DFT relaxed starting structures about the site. Where a first round of those gave a form of the wanted sort, with an even number of electrons, a learned potential proposed more. The lowest form of that sort was taken, which needn't be the lowest in the cell. Where hops were searched, it then settled, step by step, into any lower minimum that it reaches with its charge kept, either over less than 0.2 eV or, if that minimum is no hop away, by a way no higher than its lowest hop. The film wasn't annealed about it. Only whole, neutral N₂ was searched. The first starts lay within about 3.5 Å of the chosen O, and were followed wherever they relaxed to. No dispersion correction was added, which would lower a molecule's energy in the film. Its turning and rattling are treated as harmonic vibrations, which is crude in a wide void. A hop moves the defect by over 1.5 Å, or changes which anions are bonded to each other. It keeps its charge all the way, and in r²SCAN has a barrier back of at least 0.15 eV. Ways on which the charge leaves for a band weren't aimed at, and don't count. A hop may only cross the void that it's in, and leaving that can take several times as much, so the lowest doesn't show how mobile it is. It starts beside its cell's widest void, so the barriers to leaving that are probably higher than those between narrower places. A hop's barrier is r²SCAN's highest saddle over the start, with no zero-point energy or correction for images. Where it has several, those within 0.1 eV of that one were tested too, and some lower ones, as where its prefactor is large. Its rate adds the waiting time over any of them that lengthens the wait by a quarter or more in some method. An untested one may still be the slowest. A rate is along that one way, and counts no time in any minimum but the start. A hop's end may fall further. A single hop may be undone, so these aren't the activation energies of diffusion. Climbing-image nudged elastic bands (NEBs) ran towards the likeliest neighbouring minima. A saddle was sought at each hump, and any that converged was relaxed down both sides, until saddles, or NEBs with no hump, joined the two ends, or a few rounds had run. The lowest hops found are given, with each sort of end in turn. Rates are from harmonic transition-state theory with quantum modes and no thermal expansion, times Skodje and Truhlar's tunnelling factor for a parabolic barrier. A prefactor is one saddle's rate divided by exp(−barrier/kT), so it includes the zero-point energy, which the barrier leaves out. Every method's rate has r²SCAN's prefactor, in which any other mode within 15 cm⁻¹ of zero counts as 15. The modes are the whole cell's, at the lower cutoff. Structures and charges are r²SCAN's. A way that was still unjoined after a few rounds of NEBs was dropped, unless those put it under every joined hop, in which case more were run. In, Ga and Zn count as bonded to O, F or N within 2.65, 2.35 and 2.5 Å, and to Cl within 0.35 more. Two anions are bonded within 2.1 Å, or 2.3 with Cl. A metal's count of O leaves out an added O₂. Its bond to O is broken or made if it passes that length by 0.15 Å on both sides.", "film's_making": "The film is modelled by 8 cubic, periodic and stoichiometric cells of 168 atoms, with no surface and no hydrogen of their own. A learned potential cooled each from a melt, at 270 K/ps from 1,900 to 700 K, at no pressure. r²SCAN relaxed the cells to zero pressure, though a cube keeps a shear stress of about 1 GPa, and aged them: it put a vacancy (neutral, and +2) or a proton at each O, or a hydride beside each metal atom, relaxed, undid that and relaxed again, and kept any form that was over 0.04 eV lower with no O–O or metal–metal bond. A wider search can still find lower ones. A sputtered or ALD film isn't made so, and its structure may differ.", "known_errors": "At 14 sites of seven such defects in two compositions, r²SCAN's search was repeated with about twice the starts and paths. Two, of F and Cl in an O's place, found lower starts and hadn't ended. Of the others' 14 lowest barriers, eight stayed within 0.05 eV, and six fell, by 3 to 23%, so a lower hop is often missed. Converged again in cells four times as large, in r²SCAN at the lower cutoff, 13 barriers moved by 0.06 eV (root mean square; 4% of their mean), and one of them by about 20%. Another, which moves 26 atoms, didn't converge there. At the same structures, 94 r²SCAN barriers, none of them O₂'s, differed in VASP by 0.05 eV (root mean square; 4% of their mean), and the oxide ion's by 9%. Against the RPA at the same structures, 131 barriers of F, Cl, N₂ and the oxide ion differed by 8% in r²SCAN, 4% in HSE06, 5% in DD-PBE0 and 14% in HISS (root mean squares, over their mean of 1.3 eV). These defects' prefactors weren't tested, and nor was the harmonic approximation.", "lab_check": "We know of no measured barrier or rate that is surely this defect's, so these values are unchecked.", "cell": {"atoms": "In24 Ga24 Zn24 O96", "side_Å": 13.01, "film's_density_g/cm³": 5.75}, "site": "cell 3, site 101, an O that was chosen beside its cell's widest void", "charges": [{"charge": "0", "start": {"it_is": "an N₂ molecule", "bonds": ["N–N at 1.093 Å"], "its_anions": [{"atom": "N", "its_metals_(and_how_many_O_each_has)": "none", "Bader_charge_e": -0.06}, {"atom": "N", "its_metals_(and_how_many_O_each_has)": "none", "Bader_charge_e": 0.01}]}, "search": "12 relaxations at neighbouring places, 14 NEBs and 3 saddles, some of which may be the same", "hops": [{"hop": "N₂ moves to another place", "its_move_Å": 4.87, "saddles_on_the_way": 2, "film's_change": {"furthest_move": "N by 4.96 Å", "move_over_0.5_Å": "2 N, 2 O, 1 Ga, 1 Zn and 1 In", "bonds_broken": "2 In–O, 1 Ga–O and 1 Zn–O", "bonds_made": "1 Ga–O and 1 Zn–O"}, "saddle": {"its_unstable_mode_moves_most": "N", "bonds": ["N–N at 1.106 Å"], "its_anions": [{"atom": "N", "its_metals_(and_how_many_O_each_has)": "In at 2.42 Å (4 O), In at 2.60 Å (4 O)", "Bader_charge_e": -0.15}, {"atom": "N", "its_metals_(and_how_many_O_each_has)": "In at 2.48 Å (4 O)", "Bader_charge_e": 0.0}], "atoms_within_3.5_Å_of_the_moving_N_xyz": "N 0.00 0.00 0.00; N 0.88 0.45 0.50; In 0.35 -2.31 0.65; O -2.04 1.41 0.27; In 0.47 2.31 -1.10; Ga -2.42 -0.35 0.96; O 1.22 -2.12 -1.20; O 1.90 0.96 -1.76; O 0.93 -1.19 2.31; O -1.72 -2.16 0.88; O 0.04 2.90 0.90; Zn 2.70 -0.80 -1.53; Ga -1.31 2.18 2.04; O -2.17 0.42 2.60", "imaginary_wavenumber_cm⁻¹": 43}, "end": {"it_is": "an N₂ molecule", "bonds": ["N–N at 1.098 Å"], "its_anions": [{"atom": "N", "its_metals_(and_how_many_O_each_has)": "In at 2.48 Å (5 O)", "Bader_charge_e": -0.16}, {"atom": "N", "its_metals_(and_how_many_O_each_has)": "none", "Bader_charge_e": 0.04}]}, "end_over_the_start_eV": {"r²SCAN": 2.74, "HSE06": 2.85, "DD-PBE0": 2.85, "HISS": 2.93, "HSE06, relaxed": 2.82}, "barrier_eV": {"r²SCAN": 3.47, "HSE06": 3.61, "DD-PBE0": 3.62, "HISS": 3.72, "HSE06, relaxed": 3.58}, "barrier's_range_across_methods": {"eV": 0.25, "percent_of_their_mean": 7}, "zero-point_change_eV": 0.05, "rates": {"100 °C": {"prefactor_THz": 0.14, "log10_of_the_rate_per_second": {"r²SCAN": -35.7, "HSE06": -37.7, "DD-PBE0": -37.7, "HISS": -39.0, "HSE06, relaxed": -37.3}, "range_in_decades": 3.3}, "250 °C": {"prefactor_THz": 0.16, "log10_of_the_rate_per_second": {"r²SCAN": -22.2, "HSE06": -23.6, "DD-PBE0": -23.6, "HISS": -24.6, "HSE06, relaxed": -23.3}, "range_in_decades": 2.4}, "400 °C": {"prefactor_THz": 0.16, "log10_of_the_rate_per_second": {"r²SCAN": -14.8, "HSE06": -15.9, "DD-PBE0": -15.9, "HISS": -16.6, "HSE06, relaxed": -15.6}, "range_in_decades": 1.8}}}]}], "note_on_the_runs": "A run of rough relaxations has up to four, with the time of all and the steps of the longest.", "run_times": ["rough r²SCAN relaxations of a search, in our DFT code, 3 runs (170 atoms): 907 to 6,383 s each on 4 vCPUs (AMD EPYC, Intel Xeon).", "rough r²SCAN bands, with their saddles and descents, in our DFT code, 14 runs (170 atoms): 272 to 2,701 s each on 4 vCPUs (AMD EPYC, Intel Xeon).", "r²SCAN saddle search and single point, in our DFT code (170 atoms): 739 s on 8 vCPUs (Intel Xeon).", "single points in HSE06, DD-PBE0, HISS, with the search for lower states, in our DFT code, 2 runs (170 atoms): 52 to 66 s each on one H100.", "HSE06 saddle search and single point, in our DFT code (170 atoms): 69 s on one H100.", "r²SCAN relaxation and single point, in our DFT code (170 atoms): 416 s on 8 vCPUs (Intel Xeon).", "HSE06 relaxation and single point, in our DFT code (170 atoms): 35 s on one H100.", "the whole cell's rough r²SCAN force constants, by finite differences, in our DFT code, 2 runs (170 atoms): 237 to 306 s each on one H100."]}